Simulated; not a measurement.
{"formula": "ThTeS", "space_group": "Pnma", "property": "orbital make-up of the electronic states", "method": {"name": "r²SCAN+rVV10, with Löwdin's projections of the states", "program": "our DFT code", "known_error": "In our tests on 61 crystals, our DFT code and VASP agreed within 0.05 eV on a centre and 1 point on a share nine times in ten, but another choice of orbitals often changes a share by 10 to 60% of itself, and typically moves a centre by 0.1 eV, or by 0.3 for an early metal's d and 0.7 for a metal's p."}, "notes": ["Our DFT code projects the states on free atoms' orbitals, made orthogonal by Löwdin's method, and our own script averages over energy, so counts and shares are approximate.", "A shell's centre is the mean energy of the middle 80% of its filled states, over all its element's atoms, and its marks are the means around their 10% and 90% points. Its count includes its share of the bonds, so a formally empty shell has one too.", "Energies are from the valence-band top, and states are counted down to −12 eV, or −17 for Th 6d, Te 5s, Te 5p and S 3p. A shell may have gaps between its marks, so its centre is a mean and needn't be a level. Weight in a distant band can pull a mark far out, and the centre too.", "The shares of the highest filled and the lowest empty state are means over any states that are degenerate with them. Those within 0.3 eV can differ, since a flatter band nearby can outweigh that state.", "In reality the 5f states of Th are much changed by spin–orbit coupling and by correlation, which are left out, so their figures are only a rough guide.", "The rest of the states lies in shells that aren't named, such as most elements' outer s, or in no orbital, as between the atoms. Most metals' empty p shells aren't projected on, so their neighbours' counts and shares take in part of that weight.", "The d shell of Th is wide enough to take in part of the neighbours' states, so its weight in the filled states can be too high.", "The f shell of Th is empty in the free atom, so its count is mixed in from other states, and its weight in the filled states depends much on the projection.", "r²SCAN puts the empty f levels of Th too low, so their share of the lowest empty states can be too high.", "The remaining notes are on the crystal's structure and ground state.", "The ground state's two gaps alone don't show whether spin–orbit coupling has inverted the bands.", "With spin–orbit coupling a gap in r²SCAN+rVV10 is usually too narrow, unless the bands are inverted, so it needn't be nearer the real one than the gap without."], "caution": "The crystal's structure or ground state is in some doubt; see the notes after the results.", "values": {"filled_shells": {"Th 6d": {"electrons_per_atom": 2.3, "centre_eV": null, "lower_mark_eV": null, "upper_mark_eV": -1.8}, "Th 5f": {"electrons_per_atom": 0.6, "centre_eV": -2.34, "lower_mark_eV": -4.5, "upper_mark_eV": -1.0}, "Te 5s": {"electrons_per_atom": 1.7, "centre_eV": -11.06, "lower_mark_eV": -11.4, "upper_mark_eV": -9.7}, "Te 5p": {"electrons_per_atom": 4.4, "centre_eV": -2.6, "lower_mark_eV": -4.8, "upper_mark_eV": -1.1}, "S 3p": {"electrons_per_atom": 4.5, "centre_eV": -3.51, "lower_mark_eV": -5.0, "upper_mark_eV": -1.6}}, "shares_within_0.3_eV_of_the_valence_band_top_percent": {"Te 5p": 66, "S 3p": 22, "Th 6d": 4, "Th 5f": 4, "the rest": 3}, "shares_within_0.3_eV_of_the_conduction_band_bottom_percent": {"Th 6d": 52, "Th 5f": 28, "Te 5p": 5, "S 3p": 2, "Te 5s": 1, "the rest": 12}, "shares_of_the_highest_filled_state_percent": {"Te 5p": 69, "S 3p": 21, "Th 6d": 6, "Th 5f": 1, "the rest": 3}, "shares_of_the_lowest_empty_state_percent": {"Th 6d": 50, "Th 5f": 20, "Te 5p": 12, "S 3p": 6, "the rest": 12}}, "structure": {"cell": {"a": 7.849, "b": 4.475, "c": 8.983}, "sites": [["Th", "4c", 0.2129, 0.25, 0.1222], ["Te", "4c", 0.4715, 0.25, 0.8367], ["S", "4c", 0.3545, 0.25, 0.4317]], "relaxed_in": "r²SCAN+rVV10", "starting_structure": "a guess, made by putting other elements into another crystal's structure, and relaxing or resizing it with learned potentials"}, "ground_state": {"method": "r²SCAN+rVV10", "program": "our DFT code", "energy_above_hull_meV_per_atom": 0, "magnetic_order": "none"}, "notes_on_the_results": {"notes": ["Part of Th 6d lies far down, among the s bands, which pull its lower mark down to −11.8 eV, and can pull its centre too, which comes out at −4.34 eV, so neither is given as a value.", "These states are calculated without spin–orbit coupling, which would split Te 5p, Th 5f and Th 6d, and could mix or swap the make-up of the band edges.", "The remaining notes are on the crystal's structure and ground state.", "In r²SCAN+rVV10, a gap as narrow as this crystal's is often half the real one, or less."]}, "run_times": {"this_property": ["Our DFT code, r²SCAN+rVV10 single point with density of states (12 atoms, 112 k-points, 637-point k-mesh for the density of states): 27 s on 16 vCPUs (AMD EPYC)."]}}